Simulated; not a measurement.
{"property": "how strain changes a point defect's energies", "host": "silicon", "formula": "Si", "defect": "Bi on a site of Si", "symbol": "Bi_Si", "method": "Plane-wave PAW DFT, in a supercell of 256 sites with one k-point away from Γ, Gaussian smearing of 0.01 eV and no symmetry, at 0 K and without vibrations, dispersion or spin–orbit coupling. Each charge starts from its own lowest site, structure and spin, which a search of many sites, rebonded shapes and random moves had found in r²SCAN and HSE06, without strain and with an older build. HSE06 relaxed the atoms to 0.005 eV/Å without strain, and to 0.01 at each strain of the series. DD-r²SCAN and r²SCAN each moved the atoms again, without strain. Each method has its own lattice and elastic constants, and its cutoff's middle is 390 eV in HSE06, 450 eV in DD-r²SCAN and 450 eV in r²SCAN. DD-r²SCAN is a dielectric-dependent global hybrid on r²SCAN, whose 8.5% of exact exchange is the inverse of r²SCAN's optical permittivity. G₀W₀ gives only the slope of the host's gap, on r²SCAN's orbitals and lattice and among 6×6×6 k-points, and warned that its gap or screening isn't converged. Each relaxed cell was searched for lower electronic states, with an open shell's net spin held. A strained one starts from the unstrained structure and magnetic order, so another form may come lower under strain. Dipoles come from the stress less the perfect supercell's, averaged over the defect's own symmetry. Charged formation energies have Kumagai and Oba's correction, with r²SCAN's static permittivity and its slope in the strain. Their dipoles take the band edge's own slope, in place of the program's estimated offset.", "known_error": "Against measurements, and as a share of their mean size, HSE06 missed the volumes of 12 dopants in Si, Ge, GaAs and diamond by 20% on average, the pressure shifts of 16 levels in Si, Ge, GaAs and InP by 19%, and the traceless dipoles of 6 defects in Si and diamond by 26%, with every clear sign right. Most of those levels' shifts are largely the band's own. No other host was checked, and so no oxide or nitride.", "definitions": "Strain and stress are positive in tension. The conventional cell's a lies along x and its b in the plane of x and y, and tensors are listed as xx, yy, zz, yz, xz and xy. The elastic dipole is minus the formation energy's slope in the strain, with the atoms' chemical potentials fixed. The relaxation volume is that energy's slope in the pressure, where 1 Å³ is 6.24 meV/GPa. It's the crystal's change of volume at a fixed number of sites. An atom's listed neighbours are only its nearest, and may leave out bonds that are over about a tenth longer. A charged defect's values depend on where its electrons go, and have the Fermi level tied to the valence band's top unless they name the conduction band. Where a strain splits either edge, dipoles and slopes take its mean, while the series takes the highest valence state and the lowest conduction one. Under biaxial strain the crystal is a film on the named plane with a free face, and under uniaxial stress a bar along the named direction with free sides, both by linear elasticity.", "notes": [], "host_crystal": {"space_group": "Fd-3m", "a_b_c_Å": {"HSE06": [5.439, 5.439, 5.439], "DD-r²SCAN": [5.438, 5.438, 5.438], "r²SCAN": [5.444, 5.444, 5.444]}, "volume_per_atom_Å3": {"HSE06": 20.11, "DD-r²SCAN": 20.1, "r²SCAN": 20.17}, "bulk_modulus_GPa": {"HSE06": 98, "DD-r²SCAN": 99, "r²SCAN": 97}, "elastic_constants_in_HSE06_GPa": {"C11": 169, "C12": 63, "C44": 81}, "band_gap_eV": {"HSE06": 1.14, "DD-r²SCAN": 1.13, "r²SCAN": 0.77}, "gap_under_pressure_meV_per_GPa": {"HSE06": -17.8, "DD-r²SCAN": -17.0, "r²SCAN": -17.7, "G₀W₀": -15.4}, "dipole_to_add_per_unit_charge_for_the_conduction_band_in_HSE06_eV": [-1.7, -1.7, -1.7, 0.0, 0.0, 0.0]}, "states": [{"charge": 1, "net_spin_μB": 0, "structure_in_HSE06": {"point_group_within_0.04_Å": "-43m", "in_words": "One Bi has 4 Si at 2.61 to 2.62 Å, and lies on a site of Si, which in the perfect crystal has 4 neighbours at a mean 2.35 Å.", "nearest_atoms_Å": ["Bi 0.00 0.00 0.00", "Si 1.51 1.51 1.51", "Si 1.51 -1.51 -1.51", "Si -1.51 1.51 -1.51", "Si -1.51 -1.51 1.51"]}, "Bader_charges_and_volumes_in_HSE06": "Bi -0.29 e and 31.7 Å³", "elastic_dipole_eV": {"HSE06": [9.4, 9.4, 9.4, 0.0, 0.0, 0.0], "DD-r²SCAN": [9.6, 9.6, 9.6, 0.0, 0.0, 0.0], "r²SCAN": [9.6, 9.6, 9.6, 0.0, 0.0, 0.0]}, "relaxation_volume_Å3": {"HSE06": 15.3, "DD-r²SCAN": 15.5, "r²SCAN": 15.8}, "relaxation_volume_with_the_Fermi_level_at_the_conduction_band_Å3": {"HSE06": 12.5, "DD-r²SCAN": 12.8, "r²SCAN": 13.0}, "slopes_of_the_formation_energy": {"meV_per_%_of_biaxial_strain": {"(0 0 1)": {"HSE06": -118, "DD-r²SCAN": -121, "r²SCAN": -121}}, "meV_per_%_of_strain_under_uniaxial_stress": {"[1 1 0]": {"HSE06": -55, "DD-r²SCAN": -57, "r²SCAN": -57}}}}, {"charge": 0, "net_spin_μB": 1, "structure_in_HSE06": {"point_group_within_0.04_Å": "-43m", "in_words": "One Bi has 4 Si at 2.64 Å, and lies on a site of Si, which in the perfect crystal has 4 neighbours at a mean 2.35 Å.", "nearest_atoms_Å": ["Bi 0.00 0.00 0.00", "Si 1.52 1.52 1.52", "Si 1.52 -1.52 -1.52", "Si -1.52 1.52 -1.52", "Si -1.52 -1.52 1.52"]}, "Bader_charges_and_volumes_in_HSE06": "Bi -0.20 e and 31.4 Å³", "elastic_dipole_eV": {"HSE06": [8.1, 8.1, 8.1, 0.0, 0.0, 0.0], "DD-r²SCAN": [8.4, 8.4, 8.4, 0.0, 0.0, 0.0], "r²SCAN": [8.3, 8.3, 8.3, 0.0, 0.0, 0.0]}, "relaxation_volume_Å3": {"HSE06": 13.3, "DD-r²SCAN": 13.6, "r²SCAN": 13.8}, "slopes_of_the_formation_energy": {"meV_per_%_of_biaxial_strain": {"(0 0 1)": {"HSE06": -102, "DD-r²SCAN": -106, "r²SCAN": -105}}, "meV_per_%_of_strain_under_uniaxial_stress": {"[1 1 0]": {"HSE06": -48, "DD-r²SCAN": -50, "r²SCAN": -49}}}}], "levels": [{"transition": "(+1/0)", "notes": ["In r²SCAN it lies outside the gap."], "above_the_valence_band_eV": {"HSE06": 1.12, "DD-r²SCAN": 1.04, "r²SCAN": 0.78}, "growth_of_its_distance_from_the_valence_band_meV_per_GPa": {"HSE06": -13, "DD-r²SCAN": -12, "r²SCAN": -13}, "growth_of_its_distance_from_the_conduction_band_meV_per_GPa": {"HSE06": -5, "DD-r²SCAN": -5, "r²SCAN": -5}}], "agreement_of_the_methods": "Each of the defect's volumes and slopes has 3 methods. Of the 9 that aren't close to zero, they agree on every sign, and their range is a median 4% of the largest size. They agree on the order of the charges' volumes.", "series_in_HSE06": {"hydrostatic_pressure": {"volume_change_%": [-1.5, 0.0, 1.5], "pressure_GPa": [1.52, 0.0, -1.42], "band_gap_eV": [1.109, 1.136, 1.162], "charge_+1": {"change_in_formation_energy_meV": [143, 0, -138], "the_same_at_the_conduction_band_meV": [116, 0, -112], "mean_distance_from_Bi_to_its_4_nearest_Si_Å": [2.603, 2.615, 2.626]}, "charge_0": {"change_in_formation_energy_meV": [123, 0, -120], "mean_distance_from_Bi_to_its_4_nearest_Si_Å": [2.624, 2.637, 2.65]}, "(+1/0)_above_the_valence_band_eV": [1.1, 1.12, 1.138]}, "biaxial_strain_on_(0 0 1)": {"strain_%": [-2.0, -1.0, 0.0, 1.0, 2.0], "stress_GPa": [-3.92, -1.9, 0.0, 1.8, 3.49], "volume_change_per_unit_strain": 1.26, "band_gap_eV": [0.89, 1.015, 1.136, 0.965, 0.799], "rise_of_the_valence_top_beyond_its_mean_slope_meV": [97, 46, 0, 86, 169], "what_spin–orbit_coupling_would_add_to_that_rise_meV": [0, 0, 0, -14, -16], "charge_+1": {"change_in_formation_energy_meV": [332, 164, 0, -32, -66], "the_same_at_the_conduction_band_meV": [86, 42, 0, -203, -403], "mean_distance_from_Bi_to_its_4_nearest_Si_Å": [2.596, 2.605, 2.615, 2.625, 2.635]}, "charge_0": {"change_in_formation_energy_meV": [163, 90, 0, -117, -264], "mean_distance_from_Bi_to_its_4_nearest_Si_Å": [2.613, 2.625, 2.637, 2.646, 2.651]}, "(+1/0)_above_the_valence_band_eV": [0.951, 1.046, 1.12, 1.035, 0.922], "notes": ["At -2%, -1%, +1% and +2%, (+1/0) lies in the conduction band, so the charge 0 isn't stable in the gap there, though the supercell holds it."]}, "uniaxial_stress_along_[1 1 0]": {"strain_%": [-1.0, 0.0, 1.0], "stress_GPa": [-1.76, 0.0, 1.7], "volume_change_per_unit_strain": 0.59, "band_gap_eV": [1.027, 1.136, 1.048], "rise_of_the_valence_top_beyond_its_mean_slope_meV": [74, 0, 40], "what_spin–orbit_coupling_would_add_to_that_rise_meV": [-13, 0, -5], "charge_+1": {"change_in_formation_energy_meV": [129, 0, -16], "the_same_at_the_conduction_band_meV": [20, 0, -104], "mean_distance_from_Bi_to_its_4_nearest_Si_Å": [2.61, 2.615, 2.619]}, "charge_0": {"change_in_formation_energy_meV": [40, 0, -63], "mean_distance_from_Bi_to_its_4_nearest_Si_Å": [2.631, 2.637, 2.64]}, "(+1/0)_above_the_valence_band_eV": [1.031, 1.12, 1.073], "notes": ["At -1% and +1%, (+1/0) lies in the conduction band, so the charge 0 isn't stable in the gap there, though the supercell holds it."]}}, "run_times": ["HSE06 relaxation and search for lower states of the perfect supercell, in the DFT code (256 atoms): 30 s on one H200.", "HSE06 relaxation and search for lower states, in the DFT code, 2 runs (256 atoms): 40 to 41 s each on one H200.", "HSE06 relaxations and searches for lower states under strain of the perfect supercell, in the DFT code, 2 runs (256 atoms): 59 to 105 s each on one H100.", "HSE06 relaxations and searches for lower states under strain of the perfect supercell, in the DFT code (256 atoms): 61 s on one H200.", "HSE06 relaxations and searches for lower states under strain, in the DFT code, 2 runs (256 atoms): 214 to 255 s each on one H200.", "DD-r²SCAN relaxation and search for lower states of the perfect supercell, in the DFT code (256 atoms): 47 s on one H200.", "DD-r²SCAN relaxation and search for lower states, in the DFT code, 2 runs (256 atoms): 50 to 66 s each on one H200.", "r²SCAN relaxation and search for lower states of the perfect supercell, in the DFT code (256 atoms): 158 s on 16 vCPUs (AMD EPYC).", "r²SCAN relaxation and search for lower states, in the DFT code, 2 runs (256 atoms): 369 to 506 s each on 16 vCPUs (Intel Xeon)."]}